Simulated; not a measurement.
{"series": "Clusters of 5 atoms on bare TiN(100)", "what_changes": "the metal", "about": "These values are gathered from the members' own records, and the series may have further members that aren't given here. A pair of members is compared in the methods that have both. The methods disagree on it if two put it in opposite orders, each by more than any stated margin, and it's otherwise too close to tell if one is within that margin. Signs are counted likewise. A percentage is null where the mean size is within the margin. Agreement between methods doesn't show that they're right.", "quantities": [{"quantity": "heaped less flat, for the whole cluster (positive if flat is lower), in eV", "methods_and_checks": ["Slab DFT in our DFT code, on the lowest flat and heaped clusters that a search with learned potentials and DFT found. Each semilocal method relaxed those, and any hybrid's or VASP's values are single points. A positive binding is a gain. One that breaks or much stretches a bond of the slab counts as reacted, and is used only where no other was found, or where most clusters react. A cluster is heaped if an atom sits on top of others, or stands over 1.2 Å above one and clearly further from the slab, so an upright one counts. Any other is called flat, and can be tilted, puckered or even three-dimensional. Either may be a saddle. This method missed our own marks against measurements. In r²SCAN+rVV10, dimers' binding on metals had a median error of 47% (0.09 eV; always guessing the measured median gives 34%), too strong in 6 of 14, with the right sign in 10 of 11 changes over 0.1 eV. Lone atoms' binding, nearly all on metals, had a median error of 26% (0.53 eV; always guessing the measured median gives 15%), too strong in 21 of 26, with the right sign in 48 of 62 changes over 0.1 eV. Whether the flat cluster of six is the lower gave the observed wetting in 50 of 59 pairs, and wrongly said 'wets' in 9 and 'does not wet' in 0, while guessing that metals alone are wetted gets 50. No nitride, silica or passivated face was among these. The search can miss a form's lowest cluster, and the slab, its mesh or a sheet's cell can be too small. A search of twice the effort from another seed, on 25 random pairs whose surface mostly stays intact, ended over 0.1 eV lower for 8 of 129 structures and as much higher for 1 (by at most 1.2 eV, or 11% of that one's binding against free atoms). It found 6 forms that the first hadn't, and missed 3. With a denser mesh (and a metal one layer thicker) or a wider sheet, the binding per atom of 12 clusters of four against free atoms moved by at most 0.09 eV (2%). Heaped less flat moved by at most 0.11 eV (10% of its mean size), but for one case whose new search missed the lowest heap, by 2.0 eV."], "members": [{"member": "Ag", "note": "Its own record lists doubts.", "r²SCAN+rVV10": 0.1, "RPBE": 0.06, "PBEsol": 0.0}, {"member": "Al", "note": "Its own record lists doubts.", "r²SCAN+rVV10": 0.37, "RPBE": 0.08, "PBEsol": 0.31}, {"member": "Au", "note": "Its own record lists doubts.", "r²SCAN+rVV10": 1.05, "RPBE": 0.7, "PBEsol": 0.79}, {"member": "Co", "note": "Its own record lists doubts.", "r²SCAN+rVV10": -0.73, "RPBE": -1.05}, {"member": "Cu", "note": "Its flat form's atoms differ in height by 1.1 Å, so that form isn't a level layer.", "r²SCAN+rVV10": -0.54, "RPBE": -0.24, "PBEsol": -0.59}, {"member": "Fe", "r²SCAN+rVV10": -0.57, "RPBE": -0.8}, {"member": "In", "note": "Its own record lists doubts.", "r²SCAN+rVV10": 0.33, "RPBE": 0.08, "PBEsol": 0.23}, {"member": "Ir", "note": "Its own record lists doubts.", "r²SCAN+rVV10": -1.01, "RPBE": -0.97, "PBEsol": -1.28}, {"member": "Mg", "note": "Its own record lists doubts.", "r²SCAN+rVV10": 0.45, "RPBE": 0.08, "PBEsol": 0.35}, {"member": "Mn", "r²SCAN+rVV10": -0.35, "RPBE": -0.82, "PBEsol": -0.5}, {"member": "Mo", "note": "Its own record lists doubts.", "r²SCAN+rVV10": -0.2, "RPBE": -0.54, "PBEsol": -0.26}, {"member": "Nb", "note": "Its own record lists doubts.", "r²SCAN+rVV10": 0.28, "RPBE": -0.13, "PBEsol": 0.29}, {"member": "Ni", "r²SCAN+rVV10": -0.58, "RPBE": -0.8}, {"member": "Pd", "note": "Its own record lists doubts.", "r²SCAN+rVV10": -0.43, "RPBE": -0.46, "PBEsol": -0.71}, {"member": "Pt", "note": "Its own record lists doubts.", "r²SCAN+rVV10": 0.01, "RPBE": 0.01, "PBEsol": -0.67}, {"member": "Rh", "r²SCAN+rVV10": -0.85, "RPBE": -1.01, "PBEsol": -0.94}, {"member": "Ru", "r²SCAN+rVV10": -0.86, "RPBE": -0.99, "PBEsol": -0.69}, {"member": "Sb", "r²SCAN+rVV10": 0.54, "RPBE": 0.54, "PBEsol": 0.42}, {"member": "Sn", "note": "Its own record lists doubts.", "r²SCAN+rVV10": 0.04, "RPBE": -0.79, "PBEsol": 0.22}, {"member": "Ta", "note": "Its own record lists doubts.", "r²SCAN+rVV10": -0.09, "RPBE": -0.44, "PBEsol": -0.07}, {"member": "Ti", "note": "Its own record lists doubts.", "r²SCAN+rVV10": 0.33, "RPBE": 0.13, "PBEsol": 0.14}, {"member": "W", "note": "Its own record lists doubts.", "r²SCAN+rVV10": -0.76, "RPBE": -0.99, "PBEsol": -0.68}, {"member": "Zn", "note": "Its own record lists doubts.", "r²SCAN+rVV10": 0.09, "RPBE": 0.04, "PBEsol": -0.05}], "agreement": {"margin": 0.05, "RPBE against r²SCAN+rVV10": {"on_each_member's_sign": {"agree": 19, "disagree": 1, "too_close_to_tell": 3}, "on_each_pair's_order": {"agree": 202, "disagree": 15, "too_close_to_tell": 36}, "mean_difference": -0.214, "mean_absolute_difference_as_percent_of_the_mean_size": 53.1, "mean_absolute_difference_in_changes_between_members_as_percent_of_their_mean_size": 38.9}, "PBEsol against r²SCAN+rVV10": {"on_each_member's_sign": {"agree": 16, "disagree": 0, "too_close_to_tell": 4}, "on_each_pair's_order": {"agree": 164, "disagree": 7, "too_close_to_tell": 19}, "mean_difference": -0.11, "mean_absolute_difference_as_percent_of_the_mean_size": 35.8, "mean_absolute_difference_in_changes_between_members_as_percent_of_their_mean_size": 30.7}}}, {"quantity": "binding per atom, against lone adatoms, in eV", "methods_and_checks": ["Slab DFT in our DFT code, on the lowest flat and heaped clusters that a search with learned potentials and DFT found. Each semilocal method relaxed those, and any hybrid's or VASP's values are single points. A positive binding is a gain. One that breaks or much stretches a bond of the slab counts as reacted, and is used only where no other was found, or where most clusters react. A cluster is heaped if an atom sits on top of others, or stands over 1.2 Å above one and clearly further from the slab, so an upright one counts. Any other is called flat, and can be tilted, puckered or even three-dimensional. Either may be a saddle. This method missed our own marks against measurements. In r²SCAN+rVV10, dimers' binding on metals had a median error of 47% (0.09 eV; always guessing the measured median gives 34%), too strong in 6 of 14, with the right sign in 10 of 11 changes over 0.1 eV. Lone atoms' binding, nearly all on metals, had a median error of 26% (0.53 eV; always guessing the measured median gives 15%), too strong in 21 of 26, with the right sign in 48 of 62 changes over 0.1 eV. Whether the flat cluster of six is the lower gave the observed wetting in 50 of 59 pairs, and wrongly said 'wets' in 9 and 'does not wet' in 0, while guessing that metals alone are wetted gets 50. No nitride, silica or passivated face was among these. The search can miss a form's lowest cluster, and the slab, its mesh or a sheet's cell can be too small. A search of twice the effort from another seed, on 25 random pairs whose surface mostly stays intact, ended over 0.1 eV lower for 8 of 129 structures and as much higher for 1 (by at most 1.2 eV, or 11% of that one's binding against free atoms). It found 6 forms that the first hadn't, and missed 3. With a denser mesh (and a metal one layer thicker) or a wider sheet, the binding per atom of 12 clusters of four against free atoms moved by at most 0.09 eV (2%). Heaped less flat moved by at most 0.11 eV (10% of its mean size), but for one case whose new search missed the lowest heap, by 2.0 eV."], "members": [{"member": "Ag", "note": "Its own record lists doubts.", "r²SCAN+rVV10": 0.61, "RPBE": 0.36, "PBEsol": 0.64}, {"member": "Al", "note": "Its own record lists doubts.", "r²SCAN+rVV10": 0.57, "RPBE": 0.57, "PBEsol": 0.63}, {"member": "Au", "note": "Its own record lists doubts.", "r²SCAN+rVV10": 0.28, "RPBE": 0.09, "PBEsol": 0.34}, {"member": "Co", "note": "Its own record lists doubts.", "r²SCAN+rVV10": 1.18, "RPBE": 1.2}, {"member": "Cu", "note": "Its flat form's atoms differ in height by 1.1 Å, so that form isn't a level layer.", "r²SCAN+rVV10": 1.06, "RPBE": 0.77, "PBEsol": 1.07}, {"member": "Fe", "r²SCAN+rVV10": 0.91, "RPBE": 1.11}, {"member": "In", "note": "Its own record lists doubts.", "r²SCAN+rVV10": 0.59, "RPBE": 0.53, "PBEsol": 0.61}, {"member": "Ir", "note": "Its own record lists doubts.", "r²SCAN+rVV10": 1.14, "RPBE": 1.04, "PBEsol": 1.27}, {"member": "Mg", "note": "Its own record lists doubts.", "r²SCAN+rVV10": 0.63, "RPBE": 0.54, "PBEsol": 0.62}, {"member": "Mn", "r²SCAN+rVV10": 0.94, "RPBE": 1.05, "PBEsol": 1.27}, {"member": "Mo", "note": "Its own record lists doubts.", "r²SCAN+rVV10": 1.97, "RPBE": 2.07, "PBEsol": 2.26}, {"member": "Nb", "note": "Its own record lists doubts.", "r²SCAN+rVV10": 1.96, "RPBE": 1.97, "PBEsol": 2.14}, {"member": "Ni", "r²SCAN+rVV10": 1.03, "RPBE": 0.97}, {"member": "Pd", "note": "Its own record lists doubts.", "r²SCAN+rVV10": 0.75, "RPBE": 0.6, "PBEsol": 0.81}, {"member": "Pt", "note": "Its own record lists doubts.", "r²SCAN+rVV10": 0.72, "RPBE": 0.57, "PBEsol": 0.92}, {"member": "Rh", "r²SCAN+rVV10": 0.77, "RPBE": 0.68, "PBEsol": 0.87}, {"member": "Ru", "r²SCAN+rVV10": 1.17, "RPBE": 1.11, "PBEsol": 1.29}, {"member": "Sb", "r²SCAN+rVV10": 0.19, "RPBE": 0.38, "PBEsol": 0.2}, {"member": "Sn", "note": "Its own record lists doubts.", "r²SCAN+rVV10": 0.19, "RPBE": 0.45, "PBEsol": 0.32}, {"member": "Ta", "note": "Its own record lists doubts.", "r²SCAN+rVV10": 2.17, "RPBE": 2.17, "PBEsol": 2.29}, {"member": "Ti", "note": "Its own record lists doubts.", "r²SCAN+rVV10": 1.25, "RPBE": 1.29, "PBEsol": 1.42}, {"member": "W", "note": "Its own record lists doubts.", "r²SCAN+rVV10": 2.56, "RPBE": 2.51, "PBEsol": 2.68}, {"member": "Zn", "note": "Its own record lists doubts.", "r²SCAN+rVV10": 0.56, "PBEsol": 0.54}], "agreement": {"margin": 0.04, "RPBE against r²SCAN+rVV10": {"on_each_member's_sign": {"agree": 22, "disagree": 0}, "on_each_pair's_order": {"agree": 201, "disagree": 8, "too_close_to_tell": 22}, "mean_difference": -0.0277, "mean_absolute_difference_as_percent_of_the_mean_size": 10.9, "mean_absolute_difference_in_changes_between_members_as_percent_of_their_mean_size": 23.1}, "PBEsol against r²SCAN+rVV10": {"on_each_member's_sign": {"agree": 20, "disagree": 0}, "on_each_pair's_order": {"agree": 171, "disagree": 2, "too_close_to_tell": 17}, "mean_difference": 0.106, "mean_absolute_difference_as_percent_of_the_mean_size": 10.8, "mean_absolute_difference_in_changes_between_members_as_percent_of_their_mean_size": 14.4}}}, {"quantity": "energy per atom over the bulk metal, in eV", "methods_and_checks": ["Slab DFT in our DFT code, on the lowest flat and heaped clusters that a search with learned potentials and DFT found. Each semilocal method relaxed those, and any hybrid's or VASP's values are single points. A positive binding is a gain. One that breaks or much stretches a bond of the slab counts as reacted, and is used only where no other was found, or where most clusters react. A cluster is heaped if an atom sits on top of others, or stands over 1.2 Å above one and clearly further from the slab, so an upright one counts. Any other is called flat, and can be tilted, puckered or even three-dimensional. Either may be a saddle. This method missed our own marks against measurements. In r²SCAN+rVV10, dimers' binding on metals had a median error of 47% (0.09 eV; always guessing the measured median gives 34%), too strong in 6 of 14, with the right sign in 10 of 11 changes over 0.1 eV. Lone atoms' binding, nearly all on metals, had a median error of 26% (0.53 eV; always guessing the measured median gives 15%), too strong in 21 of 26, with the right sign in 48 of 62 changes over 0.1 eV. Whether the flat cluster of six is the lower gave the observed wetting in 50 of 59 pairs, and wrongly said 'wets' in 9 and 'does not wet' in 0, while guessing that metals alone are wetted gets 50. No nitride, silica or passivated face was among these. The search can miss a form's lowest cluster, and the slab, its mesh or a sheet's cell can be too small. A search of twice the effort from another seed, on 25 random pairs whose surface mostly stays intact, ended over 0.1 eV lower for 8 of 129 structures and as much higher for 1 (by at most 1.2 eV, or 11% of that one's binding against free atoms). It found 6 forms that the first hadn't, and missed 3. With a denser mesh (and a metal one layer thicker) or a wider sheet, the binding per atom of 12 clusters of four against free atoms moved by at most 0.09 eV (2%). Heaped less flat moved by at most 0.11 eV (10% of its mean size), but for one case whose new search missed the lowest heap, by 2.0 eV."], "members": [{"member": "Ag", "note": "Its own record lists doubts.", "r²SCAN+rVV10": 0.99, "RPBE": 0.7, "PBEsol": 0.98}, {"member": "Al", "note": "Its own record lists doubts.", "r²SCAN+rVV10": 0.33, "RPBE": 0.49, "PBEsol": 0.37}, {"member": "Au", "note": "Its own record lists doubts.", "r²SCAN+rVV10": 0.71, "RPBE": 0.3, "PBEsol": 0.81}, {"member": "Co", "note": "Its own record lists doubts.", "r²SCAN+rVV10": 1.39, "RPBE": 1.29}, {"member": "Cu", "note": "Its flat form's atoms differ in height by 1.1 Å, so that form isn't a level layer.", "r²SCAN+rVV10": 1.12, "RPBE": 0.97, "PBEsol": 1.09}, {"member": "Fe", "r²SCAN+rVV10": 1.39, "RPBE": 1.31}, {"member": "Ir", "note": "Its own record lists doubts.", "r²SCAN+rVV10": 1.77, "RPBE": 1.59, "PBEsol": 1.8}, {"member": "Mg", "note": "Its own record lists doubts.", "r²SCAN+rVV10": 0.36, "RPBE": 0.55, "PBEsol": 0.38}, {"member": "Mo", "note": "Its own record lists doubts.", "r²SCAN+rVV10": 2.02, "RPBE": 1.89, "PBEsol": 1.97}, {"member": "Nb", "note": "Its own record lists doubts.", "r²SCAN+rVV10": 1.56, "RPBE": 1.58, "PBEsol": 1.59}, {"member": "Ni", "r²SCAN+rVV10": 1.16, "RPBE": 0.98}, {"member": "Pd", "note": "Its own record lists doubts.", "r²SCAN+rVV10": 0.85, "RPBE": 0.64, "PBEsol": 0.82}, {"member": "Pt", "note": "Its own record lists doubts.", "r²SCAN+rVV10": 1.09, "RPBE": 0.82, "PBEsol": 1.17}, {"member": "Rh", "r²SCAN+rVV10": 1.25, "RPBE": 1.08, "PBEsol": 1.28}, {"member": "Ru", "r²SCAN+rVV10": 1.85, "RPBE": 1.72, "PBEsol": 1.93}, {"member": "Ta", "note": "Its own record lists doubts.", "r²SCAN+rVV10": 1.95, "RPBE": 1.88, "PBEsol": 1.91}, {"member": "Ti", "note": "Its own record lists doubts.", "r²SCAN+rVV10": 0.92, "RPBE": 1.06, "PBEsol": 0.95}, {"member": "W", "note": "Its own record lists doubts.", "r²SCAN+rVV10": 2.53, "RPBE": 2.36, "PBEsol": 2.42}, {"member": "Zn", "note": "Its own record lists doubts.", "r²SCAN+rVV10": 0.71, "RPBE": 0.58, "PBEsol": 0.73}], "agreement": {"margin": 0.04, "RPBE against r²SCAN+rVV10": {"on_each_member's_sign": {"agree": 19, "disagree": 0}, "on_each_pair's_order": {"agree": 156, "disagree": 6, "too_close_to_tell": 9}, "mean_difference": -0.114, "mean_absolute_difference_as_percent_of_the_mean_size": 13.3, "mean_absolute_difference_in_changes_between_members_as_percent_of_their_mean_size": 25.2}, "PBEsol against r²SCAN+rVV10": {"on_each_member's_sign": {"agree": 16, "disagree": 0}, "on_each_pair's_order": {"agree": 113, "disagree": 0, "too_close_to_tell": 7}, "mean_difference": 0.0119, "mean_absolute_difference_as_percent_of_the_mean_size": 3.6, "mean_absolute_difference_in_changes_between_members_as_percent_of_their_mean_size": 8.4}}}]}